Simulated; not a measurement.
{"material": "Pm-3m ScRh₃(100) on R-3m RbTmS₂(10-11)", "family": "metals on semiconductors and insulators", "design": {"substrate": "RbTmS2", "film": "ScRh3", "fit": 1}, "method": "One abrupt interface between two stoichiometric slabs in vacuum, at 0 K, with the film strained to the substrate. Indices are on the axes of each space group's standard setting. Each crystal was relaxed beforehand in r²SCAN+rVV10 in VASP. The learned potential PET-MAD ranked its faces and endings, and with D3 chose the arrangement, and but for magnetic metals and some other magnets set the film's thinning and inner displacements and each slab's far face, which DFT holds as they are. r²SCAN+rVV10 in our DFT code (PAW, 480 eV, dipole correction) relaxed up to 6 Å on each side of the interface, and the same atoms of each slab alone, for up to three pairs of endings. The values are those of the pair with the highest work of separation less the cost of its two cuts, which is the potential's less what the bare slabs gain in DFT. Band edges are those of the unstrained bulk crystals in HSE06, plus any spin–orbit shift from r²SCAN in VASP, lined up by the atoms' potentials in each slab's middle, and followed to the interface along any field there.", "check_against_measurements": {"summary": "The barriers were compared with published measurements on 249 pairs, whatever face was measured and with a pair's two barriers related by its measured gap, and were 0.45 eV off for electrons and 0.53 for holes (root mean square), with the largest misses on wide gaps. Their differences between two substrates under one metal beat predicting none, though for electrons only narrowly without the gaps of over 5 eV, but those between two metals on one substrate didn't: they were 0.44 eV off against 0.38, though 70% of those measured at 0.2 eV or more had the right sign. The works were compared with those of 62 pairs, mostly from liquid drops on ceramics or glass and then raised by 28% (the median by which the solid metals' calculated surface energies exceed their liquids' measured surface tensions), and were 0.76 J/m² too high on average, most of all on nitrides, SiC and diamond, and their differences were worse than predicting none (1.04 against 0.54 J/m²). The dipole is unchecked. Where two metals' barriers were calculated to differ by 0.65 eV or more, the measured difference was typically a third of that, so a ranking of metals is the calculation's, and may not hold in real contacts. The 25 electron barriers that were calculated at 0.6 eV or less, with 1.5 eV or more for holes, were 0.5 eV too low on average. About a fifth of the library was added after this comparison: most of its magnets, ordered alloys and semimetals, every crystal of over 24 atoms, and those with Pr, Nd or a noble gas. Eleven electron barriers with those metals, seven of them Cr's, were then 0.77 eV off, or 0.43 without Cr on BN, which was 2.2 eV too low. Three more were stopped unfinished.", "properties": {"electron barrier": {"bar": "missed, with an error in a change of substrate of 0.63 eV, against a bar of 0.40 and 1.31 for predicting no change", "least_change_taken_as_resolved": "0.65 eV"}, "hole barrier": {"bar": "missed, with an error in a change of substrate of 0.80 eV, against a bar of 0.40 and 1.71 for predicting no change", "least_change_taken_as_resolved": "0.8 eV"}}, "failed": {"a barrier's change between two metals on one substrate": "an error of 0.44 eV, against a bar of 0.40 and 0.38 for predicting no change", "work of separation": "an error in a change of 1.04 J/m², against a bar of 0.45 and 0.54 for predicting no change"}}, "known_limit": "Against measurements of liquid metals on crystals with a gap, this method's works of separation did worse than predicting no change. They are those of ideal, clean faces, and can be many times the measured ones, above all on diamond, SiC and nitrides. Where our DFT code holds a lanthanide's 4f shell in the core, it uses pslibrary's PAW files with an added f projector. That projector was set by agreement with VASP, so a repeat in VASP isn't wholly independent.", "warnings": ["The 4f electrons of Tm are held in the core, as for a trivalent atom, by pslibrary's PAW files with an added f projector that was set by agreement with VASP.", "Nothing tests how far the two crystals would react in time, or whether this interface could be grown. Other faces, endings or oxygen contents can give very different values."], "caution": "Some of these results are doubtful; see the notes after them.", "substrate": {"formula": "RbTmS2", "space_group": "R-3m", "lattice_lengths_A": [3.982, 3.982, 22.815], "face": "(10-11)", "cells_in_the_ending": 2, "outer_planes_before_relaxing": "Rb, S₂ at 0.8 Å, Tm₂ at 1.7 Å, S₂ at 2.6 Å", "on_the_relaxed_bare_face": "each element's outermost atom lies at a depth of 0.0 Å for Rb, 1.1 Å for S and 2.2 Å for Tm", "hse06_gap_eV": 3.18, "r2scan_rvv10_gap_without_spin_orbit_coupling_eV": 2.65, "spin_orbit_coupling_included": true, "bare_ionisation_energy_eV": 4.69, "bare_electron_affinity_eV": 1.51}, "film": {"formula": "ScRh3", "space_group": "Pm-3m", "lattice_lengths_A": [3.891, 3.891, 3.891], "face": "(100)", "cells_in_the_ending": 1, "outer_planes_before_relaxing": "Rh₂, ScRh at 1.9 Å", "on_the_relaxed_bare_face": "each element's outermost atom lies at a depth of 0.0 Å for Rh and 1.8 Å for Sc", "note": "The lattice lengths are the unstrained crystal's, and the bare levels the strained film's.", "bare_work_function_eV": 4.94}, "fit": "8 cells of ScRh₃(100) on 4 of RbTmS₂(10-11), with [001] along [01-1-1], in 122.5 Å² and 192 atoms; the film is strained by +2.1% and −0.9% in the plane and −0.5% along its normal", "values": {"electron_barrier_eV": 1.36, "hole_barrier_eV": 1.82, "work_of_separation_J_per_m2": 1.75, "shortest_distance_across_A": 2.27, "interface_dipole_eV": 2.07}, "standard_errors": {}, "definitions": {"electron_barrier_eV": "The substrate's conduction edge less the Fermi level.", "hole_barrier_eV": "The Fermi level less the substrate's valence edge.", "work_of_separation_J_per_m2": "The energy to part the interface into two relaxed slabs, with the film still strained.", "shortest_distance_across_A": "The shortest distance between an atom of the substrate and one of the film.", "interface_dipole_eV": "How far joining raises the film's levels against the substrate's, from where a common vacuum level puts them."}, "search": ["the learned potential PET-MAD, with D3's dispersion, relaxed 32 placings of 2 pairs of endings, and has a work of separation of 1.80 J/m² for this one", "RbTmS₂(10-11) is made neutral by a partly filled outer plane, and ends, before relaxing and in 2 cells of its face, in Rb, S₂ at 0.8 Å, Tm₂ at 1.7 Å, S₂ at 2.6 Å", "ScRh₃ ends, before relaxing and in one cell of its face, in Rh₂, ScRh at 1.9 Å", "the potential has no spin, and was given Y in place of Tm"], "other_endings": ["in the same DFT with ScRh₃ ending in ScRh, Rh₂ at 1.9 Å, which ranks 0.57 J/m² behind: electron barrier 0.54 eV, hole barrier 2.64 eV, dipole +2.36 eV and work of separation 1.16 J/m², with a bare work function of 4.41 eV for ScRh₃ and Rh–S nearest across (its joined cell's furthest atom, of Rb, moved 1.71 Å; less sure, for a rearranged joined cell and the start of a reaction or of mixing)"], "bonding": "shortest distance across 2.27 Å (Rh–S, the film's atom first); contacts within 1.17 times their covalent radii and 0.7 Å of both atoms' shortest: Rh–S 13.1 per nm² at 2.27–2.49 Å, Rh–Tm 6.5 per nm² at 2.72–3.47 Å, Rh–Rb 3.3 per nm² at 3.08–3.57 Å", "structure": {"cell_A": [[-1.991, 7.691, 0.0], [-13.936, -7.691, 0.0], [0.0, 0.0, 44.8]], "symbols": "Rb S S Tm Tm S S Rb Rb S S Tm Tm S S Rb Rb S S Tm Tm S S Rb Rb S S Tm Tm S S Rb Rb S S Tm Tm S S Rb Rb S S Tm Tm S S Rb Rb S S Tm Tm S S Rb Rb S S Tm Tm S S Rb Rb S S Tm Tm S S Rb Rb S S Tm Tm S S Rb Rb S S Tm Tm S S Rb Rb S S Tm Tm S S Rb Sc Rh Rh Rh Sc Rh Rh Rh Sc Rh Rh Rh Sc Rh Rh Rh Sc Rh Rh Rh Sc Rh Rh Rh Sc Rh Rh Rh Sc Rh Rh Rh Sc Rh Rh Rh Sc Rh Rh Rh Sc Rh Rh Rh Sc Rh Rh Rh Sc Rh Rh Rh Sc Rh Rh Rh Sc Rh Rh Rh Sc Rh Rh Rh Sc Rh Rh Rh Sc Rh Rh Rh Sc Rh Rh Rh Sc Rh Rh Rh Sc Rh Rh Rh Sc Rh Rh Rh Sc Rh Rh Rh Sc Rh Rh Rh", "substrate_atoms": 96, "positions_from_the_learned_potential_A": [[-6.0, 4.8, 6.64], [-2.02, -0.64, 7.68], [-5.94, -0.58, 7.64], [-7.98, 0.71, 8.75], [-3.97, 0.76, 8.79], [-5.99, 2.56, 9.47], [-1.98, 2.5, 9.53], [-3.94, 4.98, 10.23], [-6.02, -2.69, 10.2], [-1.98, 7.49, 11.24], [-3.99, -0.2, 11.25], [-5.97, 1.53, 12.09], [-1.99, 1.51, 12.1], [-3.98, 3.14, 13.06], [-7.96, 3.14, 13.06], [-1.99, 5.63, 13.84], [-3.98, -2.06, 13.84], [-5.97, 0.43, 14.63], [-1.99, 0.43, 14.63], [-3.98, 2.04, 15.55], [-7.96, 2.04, 15.55], [-1.99, 3.65, 16.46], [-5.97, 3.65, 16.46], [-5.97, -1.55, 17.25], [-3.98, 6.15, 17.25], [-3.98, 0.95, 18.04], [-7.96, 0.95, 18.04], [-1.99, 2.56, 18.96], [-5.97, 2.56, 18.96], [-7.96, 4.17, 19.87], [-3.98, 4.17, 19.87], [-3.98, -1.03, 20.66], [-1.99, 6.66, 20.66], [-1.99, 1.46, 21.45], [-5.97, 1.46, 21.45], [-7.98, 2.96, 22.48], [-3.98, 3.13, 22.46], [-6.04, 4.67, 23.57], [-2.02, 4.71, 23.52], [-1.86, -0.41, 24.58], [-6.32, -0.82, 23.41], [-7.76, 1.57, 24.92], [-3.92, 2.11, 24.99], [-6.06, 3.34, 26.11], [-2.07, 3.62, 26.17], [-4.63, 5.57, 27.22], [-6.43, -2.99, 27.27], [-5.12, -0.39, 26.15], [-11.97, -2.89, 6.64], [-9.98, -0.64, 7.68], [-13.91, -0.58, 7.64], [-13.95, -6.98, 8.75], [-11.94, 0.76, 8.79], [-11.96, -5.13, 9.47], [-9.94, 2.5, 9.53], [-9.91, -2.71, 10.23], [-13.98, -2.69, 10.2], [-7.95, -0.2, 11.24], [-11.96, -0.2, 11.25], [-11.95, -6.16, 12.09], [-9.95, 1.51, 12.1], [-9.95, -4.56, 13.06], [-13.94, -4.56, 13.06], [-7.96, -2.06, 13.84], [-11.95, -2.06, 13.84], [-13.94, 0.43, 14.63], [-9.95, 0.43, 14.63], [-11.95, 2.04, 15.55], [-13.94, -5.65, 15.55], [-7.96, -4.04, 16.46], [-11.95, -4.04, 16.46], [-13.94, -1.55, 17.25], [-9.95, -1.55, 17.25], [-11.95, 0.95, 18.04], [-13.94, -6.74, 18.04], [-9.95, 2.56, 18.96], [-11.95, -5.13, 18.96], [-13.94, -3.53, 19.87], [-9.95, -3.53, 19.87], [-11.95, -1.03, 20.66], [-7.96, -1.03, 20.66], [-9.95, 1.46, 21.45], [-11.95, -6.23, 21.45], [-13.89, -4.56, 22.44], [-9.97, -4.69, 22.44], [-11.85, -2.94, 23.05], [-7.99, -3.38, 23.77], [-9.59, -1.14, 25.41], [-14.09, -0.56, 23.73], [-13.9, -5.54, 25.08], [-11.78, 1.24, 24.68], [-11.69, -6.18, 26.54], [-9.95, 2.65, 26.05], [-10.23, -3.9, 27.37], [-14.84, -1.03, 27.27], [-12.59, -2.59, 25.89], [-8.8, -1.53, 38.16], [-11.16, -0.09, 38.13], [-9.3, 0.39, 36.26], [-10.66, -2.01, 36.26], [-8.8, -1.53, 34.33], [-11.16, -0.09, 34.34], [-9.28, 0.41, 32.41], [-10.66, -2.01, 32.41], [-8.8, -1.52, 30.51], [-11.14, -0.05, 30.47], [-9.31, 0.43, 28.6], [-10.68, -1.94, 28.63], [-9.79, 2.31, 38.16], [-10.17, -3.93, 38.13], [-8.3, -3.45, 36.26], [-11.66, 1.83, 36.26], [-9.8, 2.32, 34.33], [-10.17, -3.93, 34.34], [-8.31, -3.45, 32.41], [-11.67, 1.85, 32.41], [-9.79, 2.35, 30.49], [-10.18, -3.92, 30.48], [-8.31, -3.44, 28.55], [-11.62, 1.8, 28.55], [-12.53, -2.49, 38.16], [-14.89, -1.05, 38.13], [-13.03, -0.57, 36.26], [-14.4, -2.97, 36.26], [-12.53, -2.49, 34.33], [-14.9, -1.05, 34.34], [-13.01, -0.56, 32.4], [-14.41, -2.96, 32.41], [-12.54, -2.46, 30.51], [-14.89, -1.05, 30.45], [-12.94, -0.54, 28.55], [-14.39, -3.02, 28.56], [-11.53, -6.34, 38.16], [-13.9, -4.9, 38.13], [-12.03, -4.42, 36.26], [-13.4, -6.82, 36.26], [-11.54, -6.34, 34.33], [-13.9, -4.9, 34.34], [-12.05, -4.42, 32.4], [-13.4, -6.83, 32.41], [-11.54, -6.34, 30.46], [-13.93, -4.9, 30.5], [-12.14, -4.41, 28.63], [-13.49, -6.8, 28.61], [-2.33, 4.24, 38.16], [-4.69, 5.68, 38.13], [-2.83, 6.16, 36.26], [-4.19, 3.76, 36.26], [-2.33, 4.24, 34.33], [-4.69, 5.68, 34.34], [-2.81, 6.15, 32.41], [-4.2, 3.76, 32.4], [-2.33, 4.25, 30.46], [-4.68, 5.67, 30.45], [-2.8, 6.13, 28.47], [-4.15, 3.64, 28.48], [-1.33, 0.39, 38.16], [-3.7, 1.83, 38.13], [-1.83, 2.31, 36.26], [-3.2, -0.09, 36.26], [-1.33, 0.39, 34.33], [-3.7, 1.83, 34.34], [-1.86, 2.31, 32.41], [-3.2, -0.11, 32.41], [-1.34, 0.34, 30.52], [-3.7, 1.83, 30.45], [-1.81, 2.26, 28.63], [-3.14, -0.07, 28.61], [-6.06, 3.28, 38.16], [-6.43, -2.97, 38.13], [-4.57, -2.49, 36.26], [-7.93, 2.79, 36.26], [-6.06, 3.28, 34.33], [-6.44, -2.97, 34.34], [-4.56, -2.49, 32.41], [-7.93, 2.81, 32.41], [-6.07, 3.29, 30.47], [-6.43, -2.96, 30.47], [-6.53, 5.16, 28.54], [-7.93, 2.72, 28.5], [-5.06, -0.57, 38.16], [-7.43, 0.87, 38.13], [-5.56, 1.35, 36.26], [-6.93, -1.05, 36.26], [-5.07, -0.57, 34.33], [-7.43, 0.87, 34.34], [-5.56, 1.35, 32.38], [-6.92, -1.06, 32.4], [-5.05, -0.58, 30.45], [-7.44, 0.88, 30.45], [-5.59, 1.41, 28.62], [-6.98, -1.03, 28.62]], "relaxed_positions_A": [[-6.0, 4.8, 6.64], [-2.02, -0.64, 7.68], [-5.94, -0.58, 7.64], [-7.98, 0.71, 8.75], [-3.97, 0.76, 8.79], [-5.99, 2.56, 9.47], [-1.98, 2.5, 9.53], [-3.94, 4.98, 10.23], [-6.02, -2.69, 10.2], [-1.98, 7.49, 11.24], [-3.99, -0.2, 11.25], [-5.97, 1.53, 12.09], [-1.99, 1.51, 12.1], [-3.98, 3.14, 13.06], [-7.96, 3.14, 13.06], [-1.99, 5.63, 13.84], [-3.98, -2.06, 13.84], [-5.97, 0.43, 14.63], [-1.99, 0.43, 14.63], [-3.98, 2.04, 15.55], [-7.96, 2.04, 15.55], [-1.99, 3.65, 16.46], [-5.97, 3.65, 16.46], [-5.97, -1.55, 17.25], [-3.98, 6.15, 17.25], [-3.98, 0.95, 18.04], [-7.96, 0.95, 18.04], [-1.99, 2.56, 18.96], [-5.97, 2.56, 18.96], [-7.96, 4.17, 19.87], [-3.98, 4.17, 19.87], [-3.98, -1.03, 20.66], [-1.99, 6.66, 20.66], [-1.99, 1.46, 21.45], [-5.97, 1.46, 21.45], [-7.98, 2.95, 22.45], [-3.97, 3.1, 22.42], [-6.04, 4.62, 23.55], [-1.99, 4.6, 23.53], [-1.83, -0.5, 24.52], [-6.34, -0.83, 23.4], [-7.78, 1.62, 24.87], [-3.96, 2.05, 24.89], [-6.04, 3.3, 26.06], [-2.01, 3.34, 26.07], [-4.66, 5.56, 27.21], [-6.44, -3.03, 27.22], [-5.14, -0.4, 26.13], [-11.97, -2.89, 6.64], [-9.98, -0.64, 7.68], [-13.91, -0.58, 7.64], [-13.95, -6.98, 8.75], [-11.94, 0.76, 8.79], [-11.96, -5.13, 9.47], [-9.94, 2.5, 9.53], [-9.91, -2.71, 10.23], [-13.98, -2.69, 10.2], [-7.95, -0.2, 11.24], [-11.96, -0.2, 11.25], [-11.95, -6.16, 12.09], [-9.95, 1.51, 12.1], [-9.95, -4.56, 13.06], [-13.94, -4.56, 13.06], [-7.96, -2.06, 13.84], [-11.95, -2.06, 13.84], [-13.94, 0.43, 14.63], [-9.95, 0.43, 14.63], [-11.95, 2.04, 15.55], [-13.94, -5.65, 15.55], [-7.96, -4.04, 16.46], [-11.95, -4.04, 16.46], [-13.94, -1.55, 17.25], [-9.95, -1.55, 17.25], [-11.95, 0.95, 18.04], [-13.94, -6.74, 18.04], [-9.95, 2.56, 18.96], [-11.95, -5.13, 18.96], [-13.94, -3.53, 19.87], [-9.95, -3.53, 19.87], [-11.95, -1.03, 20.66], [-7.96, -1.03, 20.66], [-9.95, 1.46, 21.45], [-11.95, -6.23, 21.45], [-13.87, -4.59, 22.4], [-9.97, -4.71, 22.4], [-11.85, -3.0, 23.01], [-8.0, -3.42, 23.72], [-9.59, -1.11, 25.33], [-14.11, -0.58, 23.7], [-13.84, -5.61, 24.98], [-11.8, 1.27, 24.66], [-11.67, -6.2, 26.52], [-9.97, 2.67, 25.97], [-10.25, -3.91, 27.32], [-14.85, -0.99, 27.24], [-12.62, -2.6, 25.83], [-8.8, -1.53, 38.08], [-11.17, -0.09, 38.05], [-9.3, 0.39, 36.19], [-10.67, -2.01, 36.19], [-8.81, -1.53, 34.25], [-11.17, -0.09, 34.27], [-9.29, 0.4, 32.35], [-10.68, -2.01, 32.35], [-8.81, -1.53, 30.43], [-11.14, -0.06, 30.43], [-9.33, 0.44, 28.54], [-10.68, -1.95, 28.53], [-9.8, 2.31, 38.08], [-10.17, -3.94, 38.05], [-8.31, -3.45, 36.19], [-11.67, 1.83, 36.19], [-9.8, 2.32, 34.25], [-10.18, -3.94, 34.27], [-8.31, -3.46, 32.35], [-11.67, 1.84, 32.34], [-9.79, 2.34, 30.42], [-10.18, -3.93, 30.44], [-8.31, -3.44, 28.46], [-11.62, 1.8, 28.47], [-12.54, -2.49, 38.08], [-14.9, -1.05, 38.05], [-13.04, -0.57, 36.19], [-14.4, -2.97, 36.19], [-12.54, -2.49, 34.25], [-14.9, -1.05, 34.27], [-13.02, -0.56, 32.34], [-14.41, -2.97, 32.34], [-12.55, -2.46, 30.42], [-14.9, -1.05, 30.42], [-12.95, -0.53, 28.48], [-14.42, -3.02, 28.45], [-11.54, -6.34, 38.08], [-13.91, -4.9, 38.05], [-12.04, -4.42, 36.19], [-13.41, -6.82, 36.19], [-11.54, -6.34, 34.25], [-13.91, -4.9, 34.27], [-12.06, -4.42, 32.34], [-13.41, -6.82, 32.35], [-11.56, -6.35, 30.38], [-13.94, -4.89, 30.46], [-12.15, -4.41, 28.55], [-13.5, -6.79, 28.53], [-2.33, 4.24, 38.08], [-4.7, 5.68, 38.05], [-2.83, 6.16, 36.19], [-4.2, 3.76, 36.19], [-2.34, 4.24, 34.25], [-4.7, 5.68, 34.27], [-2.82, 6.15, 32.35], [-4.2, 3.76, 32.34], [-2.34, 4.27, 30.39], [-4.7, 5.66, 30.42], [-2.82, 6.14, 28.41], [-4.12, 3.63, 28.37], [-1.34, 0.39, 38.08], [-3.7, 1.83, 38.05], [-1.84, 2.31, 36.19], [-3.21, -0.09, 36.19], [-1.34, 0.39, 34.25], [-3.7, 1.83, 34.27], [-1.86, 2.31, 32.35], [-3.22, -0.1, 32.35], [-1.35, 0.33, 30.44], [-3.7, 1.83, 30.41], [-1.82, 2.29, 28.57], [-3.15, -0.07, 28.52], [-6.07, 3.28, 38.08], [-6.44, -2.97, 38.05], [-4.58, -2.49, 36.19], [-7.93, 2.79, 36.19], [-6.07, 3.28, 34.25], [-6.44, -2.97, 34.27], [-4.57, -2.5, 32.34], [-7.93, 2.8, 32.34], [-6.07, 3.28, 30.39], [-6.44, -2.98, 30.43], [-6.54, 5.14, 28.45], [-7.94, 2.7, 28.39], [-5.07, -0.57, 38.08], [-7.43, 0.87, 38.05], [-5.57, 1.35, 36.19], [-6.94, -1.05, 36.19], [-5.07, -0.57, 34.25], [-7.44, 0.87, 34.27], [-5.57, 1.35, 32.32], [-6.93, -1.05, 32.34], [-5.06, -0.57, 30.36], [-7.44, 0.87, 30.41], [-5.61, 1.45, 28.55], [-7.0, -1.04, 28.54]], "largest_force_eV_per_A": 0.037}, "notes_on_the_results": {"warnings": ["RbTmS₂'s bare levels, and so the dipole, are those of its partly filled plane, and may be far from a real surface's. So may the line-up, where the crystals hardly bond.", "The joined cell has rearranged, moving an atom of Rb in RbTmS₂ by 3.2 Å, and another search could end elsewhere.", "The crystals have begun to react or mix, and the values include that. These atoms have lost at least half of their shortest bonds to their own crystal, and are bonded to the other: 2 S of RbTmS₂ (from Tm to Rh)."]}, "run_times": ["structure search with the learned potential PET-MAD and D3 (192 atoms): 625 s on 16 vCPUs (AMD EPYC).", "r²SCAN+rVV10 potentials and edges of a bulk crystal in our DFT code (4 atoms): 6 s on 16 vCPUs (AMD EPYC).", "HSE06 band edges of a bulk crystal in our DFT code (4 atoms): 45 s on 16 vCPUs (AMD EPYC).", "r²SCAN+rVV10 relaxation of a slab in our DFT code, 5 runs (96 to 192 atoms): 77 to 1,173 s each on 16 vCPUs (Intel Xeon).", "r²SCAN+rVV10 single point of a slab in our DFT code, 2 runs (192 atoms): 188 to 547 s each on 60 vCPUs (AMD EPYC, Intel Xeon).", "r²SCAN+rVV10 single point of a slab in our DFT code, 3 runs (96 atoms): 31 to 241 s each on 16 vCPUs (Intel Xeon)."]}